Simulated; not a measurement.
{"film": "amorphous In–Ga–Zn oxide (In:Ga:Zn = 2:1:2)", "defect": "an added N₂ molecule", "series": "N₂ molecules in amorphous In–Ga–Zn oxide (In:Ga:Zn = 2:1:2), from site to site", "method": "Plane-wave PAW DFT in our DFT code, at the one k-point (¼, ¼, ¼) and at the film's own fixed lattice. r²SCAN found the structures, with the middle of a smooth cutoff at 330 eV in the searches and then at 540 eV. HSE06, DD-PBE0 and HISS are single points at those structures, at 510 eV. DD-PBE0 has 1/ε∞ = 0.265 of exact exchange, by the film's calculated ε∞, and HISS is a double range-separated hybrid. An even number of electrons was relaxed without spin, and then tested for a lower magnetic state in r²SCAN, but not in the hybrids. \"HSE06, relaxed\" is no single point, but has each structure converged again in HSE06. At each charge DFT relaxed starting structures about the site. Where a first round of those gave a form of the wanted sort, with an even number of electrons, a learned potential proposed more. The lowest form of that sort was taken, which needn't be the lowest in the cell. Where hops were searched, it then settled, step by step, into any lower minimum that it reaches with its charge kept, either over less than 0.2 eV or, if that minimum is no hop away, by a way no higher than its lowest hop. The film wasn't annealed about it. Only whole, neutral N₂ was searched. The first starts lay within about 3.5 Å of the chosen O, and were followed wherever they relaxed to. No dispersion correction was added, which would lower a molecule's energy in the film. Its turning and rattling are treated as harmonic vibrations, which is crude in a wide void. A hop moves the defect by over 1.5 Å, or changes which anions are bonded to each other. It keeps its charge all the way, and in r²SCAN has a barrier back of at least 0.15 eV. Ways on which the charge leaves for a band weren't aimed at, and don't count. A hop may only cross the void that it's in, and leaving that can take several times as much, so the lowest doesn't show how mobile it is. It starts beside its cell's widest void, so the barriers to leaving that are probably higher than those between narrower places. A hop's barrier is r²SCAN's highest saddle over the start, with no zero-point energy or correction for images. Where it has several, those within 0.1 eV of that one were tested too, and some lower ones, as where its prefactor is large. Its rate adds the waiting time over any of them that lengthens the wait by a quarter or more in some method. An untested one may still be the slowest. A rate is along that one way, and counts no time in any minimum but the start. A hop's end may fall further. A single hop may be undone, so these aren't the activation energies of diffusion. Climbing-image nudged elastic bands (NEBs) ran towards the likeliest neighbouring minima. A saddle was sought at each hump, and any that converged was relaxed down both sides, until saddles, or NEBs with no hump, joined the two ends, or a few rounds had run. The lowest hops found are given, with each sort of end in turn. Rates are from harmonic transition-state theory with quantum modes and no thermal expansion, times Skodje and Truhlar's tunnelling factor for a parabolic barrier. A prefactor is one saddle's rate divided by exp(−barrier/kT), so it includes the zero-point energy, which the barrier leaves out. Every method's rate has r²SCAN's prefactor, in which any other mode within 15 cm⁻¹ of zero counts as 15. The modes are the whole cell's, at the lower cutoff. Structures and charges are r²SCAN's. A way that was still unjoined after a few rounds of NEBs was dropped, unless those put it under every joined hop, in which case more were run. In, Ga and Zn count as bonded to O, F or N within 2.65, 2.35 and 2.5 Å, and to Cl within 0.35 more. Two anions are bonded within 2.1 Å, or 2.3 with Cl. A metal's count of O leaves out an added O₂. Its bond to O is broken or made if it passes that length by 0.15 Å on both sides.", "film's_making": "The film is modelled by 7 cubic, periodic and stoichiometric cells of 161 atoms, with no surface and no hydrogen of their own. A learned potential cooled each from a melt, at 10 K/ps from 1,900 to 700 K, at no pressure. 1 more of this film's cells was dropped for beginning to crystallise. r²SCAN relaxed the cells to zero pressure, though a cube keeps a shear stress of about 1 GPa, and aged them: it put a vacancy (neutral, and +2) or a proton at each O, or a hydride beside each metal atom, relaxed, undid that and relaxed again, and kept any form that was over 0.04 eV lower with no O–O or metal–metal bond. A wider search can still find lower ones. A sputtered or ALD film isn't made so, and its structure may differ.", "known_errors": "At 14 sites of seven such defects in two compositions, r²SCAN's search was repeated with about twice the starts and paths. Two, of F and Cl in an O's place, found lower starts and hadn't ended. Of the others' 14 lowest barriers, eight stayed within 0.05 eV, and six fell, by 3 to 23%, so a lower hop is often missed. Converged again in cells four times as large, in r²SCAN at the lower cutoff, 13 barriers moved by 0.06 eV (root mean square; 4% of their mean), and one of them by about 20%. Another, which moves 26 atoms, didn't converge there. At the same structures, 94 r²SCAN barriers, none of them O₂'s, differed in VASP by 0.05 eV (root mean square; 4% of their mean), and the oxide ion's by 9%. Against the RPA at the same structures, 131 barriers of F, Cl, N₂ and the oxide ion differed by 8% in r²SCAN, 4% in HSE06, 5% in DD-PBE0 and 14% in HISS (root mean squares, over their mean of 1.3 eV). These defects' prefactors weren't tested, and nor was the harmonic approximation.", "lab_check": "We know of no measured barrier or rate that is surely this defect's, so these values are unchecked.", "cell": {"atoms": "In28 Ga14 Zn28 O91", "side_Å": 12.76, "film's_density_g/cm³": 6.03}, "site": "cell 5, site 91, an O that was chosen beside its cell's widest void", "charges": [{"charge": "0", "start": {"it_is": "an N₂ molecule", "bonds": ["N–N at 1.093 Å"], "its_anions": [{"atom": "N", "its_metals_(and_how_many_O_each_has)": "In at 2.48 Å (4 O)", "Bader_charge_e": -0.05}, {"atom": "N", "its_metals_(and_how_many_O_each_has)": "Zn at 2.38 Å (5 O)", "Bader_charge_e": -0.02}]}, "search": "12 relaxations at neighbouring places, 14 NEBs and 11 saddles, some of which may be the same", "hops": [{"hop": "N₂ moves to another place", "its_move_Å": 2.14, "saddles_on_the_way": 2, "film's_change": {"furthest_move": "N by 2.52 Å", "move_over_0.5_Å": "2 N, 3 O and 1 In", "bonds_broken": "3 In–O, 1 Ga–O and 1 Zn–O", "bonds_made": "3 In–O and 1 Zn–O"}, "saddle": {"its_unstable_mode_moves_most": "In", "bonds": ["N–N at 1.102 Å"], "its_anions": [{"atom": "N", "its_metals_(and_how_many_O_each_has)": "none", "Bader_charge_e": -0.07}, {"atom": "N", "its_metals_(and_how_many_O_each_has)": "none", "Bader_charge_e": -0.07}], "atoms_within_3.5_Å_of_the_moving_N_xyz": "N 0.00 0.00 0.00; N -0.57 0.94 0.03; O -2.05 -1.38 0.21; O 2.44 0.89 -0.41; In 1.89 0.54 1.79; In -1.67 -1.17 -1.83; O 0.94 2.32 1.36; Zn -1.17 -1.81 1.87; O 0.52 -0.70 2.79; O 0.04 -0.32 -2.94; O -2.23 0.90 -1.97; In 1.37 2.88 -0.56; O 2.78 -1.39 1.41; O -0.32 -2.95 -1.72", "imaginary_wavenumber_cm⁻¹": 77}, "end": {"it_is": "an N₂ molecule", "bonds": ["N–N at 1.100 Å"], "its_anions": [{"atom": "N", "its_metals_(and_how_many_O_each_has)": "none", "Bader_charge_e": -0.08}, {"atom": "N", "its_metals_(and_how_many_O_each_has)": "none", "Bader_charge_e": -0.06}]}, "end_over_the_start_eV": {"r²SCAN": 0.71, "HSE06": 0.75, "DD-PBE0": 0.76, "HISS": 0.82}, "barrier_eV": {"r²SCAN": 0.95, "HSE06": 1.02, "DD-PBE0": 1.03, "HISS": 1.08, "HSE06, relaxed": 1.01}, "barrier's_range_across_methods": {"eV": 0.13, "percent_of_their_mean": 13}, "zero-point_change_eV": -0.01, "rates": {"100 °C": {"prefactor_THz": 2.1, "log10_of_the_rate_per_second": {"r²SCAN": -0.5, "HSE06": -1.4, "DD-PBE0": -1.5, "HISS": -2.3, "HSE06, relaxed": -1.3}, "range_in_decades": 1.8}, "250 °C": {"prefactor_THz": 2.0, "log10_of_the_rate_per_second": {"r²SCAN": 3.2, "HSE06": 2.5, "DD-PBE0": 2.4, "HISS": 1.9, "HSE06, relaxed": 2.6}, "range_in_decades": 1.3}, "400 °C": {"prefactor_THz": 2.0, "log10_of_the_rate_per_second": {"r²SCAN": 5.2, "HSE06": 4.7, "DD-PBE0": 4.6, "HISS": 4.2, "HSE06, relaxed": 4.7}, "range_in_decades": 1.0}}, "notes": ["At the end, relaxing in HSE06 led to another structure, with a move of 0.9 Å, so that has no value."]}], "barriers_of_the_other_hops_that_were_found,_in_r²SCAN_at_the_lower_cutoff_eV": [1.88, 1.89, 2.4, 2.99]}], "note_on_the_runs": "A run of rough relaxations has up to four, with the time of all and the steps of the longest.", "run_times": ["rough r²SCAN relaxations of a search, in our DFT code, 3 runs (163 atoms): 722 to 1,663 s each on 4 vCPUs (Intel Xeon).", "rough r²SCAN bands, with their saddles and descents, in our DFT code, 14 runs (163 atoms): 265 to 11,937 s each on 4 vCPUs (AMD EPYC, AMD EPYC 9755, Intel Xeon).", "r²SCAN saddle search and single point, in our DFT code (163 atoms): 283 s on 8 vCPUs (Intel Xeon).", "single points in HSE06, DD-PBE0, HISS, with the search for lower states, in our DFT code, 2 runs (163 atoms): 40 to 48 s each on one H100.", "HSE06 saddle search and single point, in our DFT code (163 atoms): 37 s on one H100.", "r²SCAN relaxation and single point, in our DFT code (163 atoms): 393 s on 8 vCPUs (Intel Xeon).", "HSE06 relaxation and single point, in our DFT code (163 atoms): 31 s on one H100.", "the whole cell's rough r²SCAN force constants, by finite differences, in our DFT code, 2 runs (163 atoms): 188 to 204 s each on one H100."]}